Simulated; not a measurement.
{"series": "Adsorption of OHx on β-Si₃N₄(0001) with 6.0 NH₂ and 6.0 NH per nm², beyond DFT", "what_changes": "the number of H", "about": "These values are gathered from the members' own records, and the series may have further members that aren't given here. A pair of members is compared in the methods that have both. The methods disagree on it if two put it in opposite orders, each by more than any stated margin, and it's otherwise too close to tell if one is within that margin. Signs are counted likewise. A percentage is null where the mean size is within the margin. Agreement between methods doesn't show that they're right.", "quantities": [{"quantity": "adsorption energy, in eV", "methods_and_checks": ["Plane-wave PAW DFT, with one adsorbate in a periodic slab's cell. A learned potential proposed the poses, r²SCAN+rVV10 relaxed the best, and the other functionals took its lowest structure, which they relaxed again on metals and left as it was elsewhere, so another form may be lower in them. Each value is for the lowest structure found in which the adsorbate stays whole, counted from the clean slab and the free adsorbate, and is negative for binding. A member that reacted in every start, or in effect in its lowest structure, is missing. Reactions weren't searched for and no barrier was calculated, so a member with no remark on a lower product may be only metastable too. Members can also differ in their cell, as each one's coverage shows, and unlike surfaces in their slab's thickness and in how fully they're ended. The methods beyond DFT are single points on r²SCAN+rVV10's structures. The RPA takes the whole slab and PBEsol's orbitals, and rSE adds renormalised single excitations. A CCSD(T)-corrected value is RPA+rSE's on the slab, or failing that r²SCAN+rVV10's, plus CCSD(T)'s difference from it on a capped cluster."], "members": [{"member": "O", "note": "0.7 per nm²; O bonded to the surface's N at 1.40 Å, hydrogen-bonded; the search also met a lower product of a reaction, at -3.13 eV in r²SCAN+rVV10; in r²SCAN+rVV10 its class is unchecked against measurements; in CCSD(T) its class is unchecked against measurements", "CCSD(T)-corrected": -2.21, "RPA+rSE": -2.23, "RPA": -1.89, "r²SCAN+rVV10": -2.35, "rev-vdW-DF2": -2.74, "RPBE-D3": -2.43, "HSE06-D3": -2.25, "ωB97M-V": -2.23}, {"member": "H2O", "note": "0.7 per nm²; hydrogen-bonded; in r²SCAN+rVV10 its class is unchecked against measurements; in CCSD(T) its class is unchecked against measurements", "CCSD(T)-corrected": -0.43, "RPA+rSE": -0.51, "RPA": -0.35, "r²SCAN+rVV10": -0.57, "rev-vdW-DF2": -0.47, "RPBE-D3": -0.55, "HSE06-D3": -0.51, "ωB97M-V": -0.5}], "agreement": {"margin": 0.05, "all methods": {"on_each_member's_sign": {"agree": 2, "disagree": 0}, "on_each_pair's_order": {"agree": 1, "disagree": 0}}, "RPA+rSE against CCSD(T)-corrected": {"on_each_member's_sign": {"agree": 2, "disagree": 0}, "on_each_pair's_order": {"agree": 1, "disagree": 0}, "mean_difference": -0.05, "mean_absolute_difference_as_percent_of_the_mean_size": 3.8, "mean_absolute_difference_in_changes_between_members_as_percent_of_their_mean_size": 3.4}, "RPA against CCSD(T)-corrected": {"on_each_member's_sign": {"agree": 2, "disagree": 0}, "on_each_pair's_order": {"agree": 1, "disagree": 0}, "mean_difference": 0.2, "mean_absolute_difference_as_percent_of_the_mean_size": 15.2, "mean_absolute_difference_in_changes_between_members_as_percent_of_their_mean_size": 13.5}, "r²SCAN+rVV10 against CCSD(T)-corrected": {"on_each_member's_sign": {"agree": 2, "disagree": 0}, "on_each_pair's_order": {"agree": 1, "disagree": 0}, "mean_difference": -0.14, "mean_absolute_difference_as_percent_of_the_mean_size": 10.6, "mean_absolute_difference_in_changes_between_members_as_percent_of_their_mean_size": 0.0}, "rev-vdW-DF2 against CCSD(T)-corrected": {"on_each_member's_sign": {"agree": 2, "disagree": 0}, "on_each_pair's_order": {"agree": 1, "disagree": 0}, "mean_difference": -0.285, "mean_absolute_difference_as_percent_of_the_mean_size": 21.6, "mean_absolute_difference_in_changes_between_members_as_percent_of_their_mean_size": 27.5}, "RPBE-D3 against CCSD(T)-corrected": {"on_each_member's_sign": {"agree": 2, "disagree": 0}, "on_each_pair's_order": {"agree": 1, "disagree": 0}, "mean_difference": -0.17, "mean_absolute_difference_as_percent_of_the_mean_size": 12.9, "mean_absolute_difference_in_changes_between_members_as_percent_of_their_mean_size": 5.6}, "HSE06-D3 against CCSD(T)-corrected": {"on_each_member's_sign": {"agree": 2, "disagree": 0}, "on_each_pair's_order": {"agree": 1, "disagree": 0}, "mean_difference": -0.06, "mean_absolute_difference_as_percent_of_the_mean_size": 4.5, "mean_absolute_difference_in_changes_between_members_as_percent_of_their_mean_size": 2.2}, "ωB97M-V against CCSD(T)-corrected": {"on_each_member's_sign": {"agree": 2, "disagree": 0}, "on_each_pair's_order": {"agree": 1, "disagree": 0}, "mean_difference": -0.045, "mean_absolute_difference_as_percent_of_the_mean_size": 3.4, "mean_absolute_difference_in_changes_between_members_as_percent_of_their_mean_size": 2.8}}}]}